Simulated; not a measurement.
{"property": "energy of slip along a plane", "host": "HfSi2", "host_structure": "C49", "slip": "slip by [1 0 0] on (0 1 0)", "series": ["The slip by [1 0 0] on (0 1 0) in C49 crystals", "Slip in C49 HfSi2"], "definition": "It's the generalised stacking-fault energy: the excess over the perfect crystal, for each unit of area, as the crystal above a plane slips on that below. Its highest value is the unstable fault energy, and isn't a dislocation's Peierls barrier. On the straight path the atoms and the cell relax only along the normal. Its second half mirrors its first. On the free path they also relax sideways, at right angles to the vector. No atom relaxes along the vector, and the plane keeps its smallest cell, so a lower route may exist. This slip was chosen for its wide gap and short vector, and needn't be one that the crystal uses. Where the plane has unlike gaps between its layers of atoms, the curve is for one of them, which the structure shows.", "method": "r²SCAN, with plane waves and PAW, in a leaning periodic cell of 18 atoms with no vacuum, and one slip plane in its 22 Å. The learned potential PET-MAD mapped 143 shifts, up to 1.3 Å to either side of the straight path, in each of 3 gaps between atomic planes, and chose the gap. Its lowest route gave the free path's starts. The plane waves faded out smoothly about a cutoff of 330 eV, with Gaussian smearing of 0.2 eV, and energies are taken to zero width. It was relaxed on 9×9×2 k-points, and its energy is on 15×15×2. The DFT code's search for lower electronic states ran on each final structure, and included magnetic ones. PBEsol, RPBE and LDA repeated the highest points as single points on r²SCAN's structures, at 300, 300 and 300 eV. The structures were scaled by 0.995 for PBEsol, 1.011 for RPBE and 0.988 for LDA, which brings the pure host to that functional's own volume. There is no spin–orbit coupling, and no vibration or temperature. Neighbours are listed out to 3.15 Å, or to 1.22 times the nearest one's distance if that is more.", "known_errors": "The energy of slip hasn't been checked against measurements. Cells half as long again moved six curves' tops by 0.3% on average. A search on a wider grid, with about four times the points, found no lower unbroken path for any of 20 curves drawn at random.", "geometry_r2SCAN": {"vector_in_the_printed_cells_ang": [0.0, -3.657, 0.0], "its_length_ang": 3.657, "gap_between_the_atomic_planes_ang": 1.551}, "straight_path": {"highest_energy_mJ_per_m2": {"r2SCAN": 1918, "PBEsol": 1982, "RPBE": 1683, "LDA": 2111}, "agreement": "The methods agree on the sign. They span 428, or 22% of their mean size.", "its_share_of_the_vector": 0.5, "steepest_slope_r2SCAN_GPa": 21.52, "curve_r2SCAN": {"share_of_the_vector": [0.071, 0.143, 0.214, 0.286, 0.357, 0.429, 0.5], "energy_mJ_per_m2": [132, 478, 941, 1486, 1847, 1908, 1918], "restoring_stress_GPa": [9.57, 15.85, 19.34, 19.82, 5.35, 0.81, 0.0], "expansion_along_the_normal_ang": [0.06, 0.19, 0.37, 0.61, 0.95, 1.06, 1.09], "shortest_distance_across_the_plane_ang": ["Si–Si 2.41", "Si–Si 2.45", "Si–Si 2.50", "Si–Si 2.55", "Si–Si 2.59", "Si–Si 2.71", "Si–Hf 2.72"]}, "at_the_highest_point_r2SCAN": {"on_the_coarser_mesh_mJ_per_m2": 1934, "nearest_inequivalent_atoms": [{"element": "Si", "height_ang": -4.16, "neighbours_ang": "4 Si at 2.580, 2 Hf at 2.753, 2 Hf at 2.820", "bader_charge_e": -0.64}, {"element": "Hf", "height_ang": -2.1, "neighbours_ang": "1 Si at 2.723, 2 Si at 2.753, 2 Si at 2.758, 4 Si at 2.972", "bader_charge_e": 1.49}, {"element": "Si", "height_ang": -0.62, "neighbours_ang": "1 Hf at 2.723, 4 Si at 2.866, 4 Hf at 2.972", "bader_charge_e": -0.77}], "cell_ang": [[3.641, 0.0, 0.0], [0.0, 3.657, 0.0], [0.0, 0.0, 22.975]], "atoms_ang": ["Si 0.910 0.000 0.290", "Hf 2.731 1.828 1.011", "Si 2.731 0.000 3.152", "Si 0.910 1.828 3.165", "Hf 0.910 0.000 5.224", "Si 2.731 1.828 6.699", "Si 0.910 0.000 7.947", "Hf 2.731 1.828 9.422", "Si 2.731 0.000 11.481", "Si 0.910 1.828 11.494", "Hf 0.910 0.000 13.635", "Si 2.731 1.828 14.356", "Si 0.910 1.828 15.917", "Hf 2.731 0.000 16.702", "Si 2.731 1.828 18.808", "Si 0.910 0.000 18.813", "Hf 0.910 1.828 20.919", "Si 2.731 0.000 21.705"]}}, "free_path": "It leapt 1.3 Å sideways between two points, past a ridge that wasn't calculated, so it gives no barrier.", "perfect_crystal_r2SCAN": {"space_group": "Cmcm (63)", "unstrained_cell_to_which_the_indices_refer": {"a_ang": 3.657, "b_ang": 14.592, "c_ang": 3.641, "alpha": 90.0, "beta": 90.0, "gamma": 90.0}, "bulk_modulus_at_fixed_shape_and_sites_GPa": 142, "atoms": [{"element": "Si", "neighbours_ang": "2 Si at 2.392, 4 Hf at 2.692, 2 Hf at 2.953", "bader_charge_e": -0.89}, {"element": "Hf", "neighbours_ang": "4 Si at 2.692, 4 Si at 2.785, 2 Si at 2.953", "bader_charge_e": 1.46}]}, "run_times": ["r²SCAN relaxation of the perfect crystal, in the DFT code (6 atoms): 88 s on 8 vCPUs (AMD EPYC).", "a search of paths of slip on the learned potential PET-MAD (12 atoms): 58 s on 16 vCPUs (AMD EPYC).", "r²SCAN single points of the perfect crystal, in the DFT code (18 atoms): 90 s on 8 vCPUs (AMD EPYC).", "r²SCAN relaxations and single points along a slip, in the DFT code, 3 runs (18 atoms): 238 to 2,290 s each on 16 vCPUs (AMD EPYC).", "PBEsol search for the perfect crystal's volume, in the DFT code (6 atoms): 27 s on 8 vCPUs (AMD EPYC).", "PBEsol single points on r²SCAN's structures, in the DFT code (18 atoms): 125 s on 16 vCPUs (AMD EPYC).", "RPBE search for the perfect crystal's volume, in the DFT code (6 atoms): 34 s on 8 vCPUs (AMD EPYC).", "RPBE single points on r²SCAN's structures, in the DFT code (18 atoms): 89 s on 16 vCPUs (AMD EPYC).", "LDA search for the perfect crystal's volume, in the DFT code (6 atoms): 23 s on 8 vCPUs (AMD EPYC).", "LDA single points on r²SCAN's structures, in the DFT code (18 atoms): 91 s on 16 vCPUs (AMD EPYC)."]}